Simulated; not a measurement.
{"property": "nucleation of a metal on a surface: a small cluster", "metal": "Ru", "atoms": 3, "substrate": "W(110), with half a layer of O in threefold hollows (2×1)", "series": ["Ru clusters on W(110), with half a layer of O in threefold hollows (2×1), by the number of atoms", "Clusters of 3 atoms on W(110), with half a layer of O in threefold hollows (2×1), by the metal", "Clusters of 3 Ru atoms, by the substrate"], "slab": "The slab was cut from the bulk crystal, with 4 atomic layers. The lowest 2 are held at the bulk's places. Its cell has 72 atoms.", "method": "Plane-wave PAW DFT in our DFT code, with a dipole correction, a 3×3 k-mesh and 0.15 eV of Gaussian smearing, from which the energies are extrapolated to none. r²SCAN+rVV10 (cutoff 570 eV) chose the structures. RPBE (510 eV) and PBEsol (510 eV) relaxed those again wherever they give a value, with no wider search. All are on r²SCAN+rVV10's lattice. In our DFT code each final energy had a search for lower electronic states with collinear spins, which doesn't try every magnetic order. There is no spin–orbit, zero-point or thermal term, and no vibrations were calculated. The free atom is in each method's lowest state, which needn't be the real atom's.", "search": "The learned potentials PET-MAD-S v1.6.0 and PET-OMat-S v1.0.0 (with D3) and a third one relaxed 594 random, grown and altered starts, some of them as deep as the lone adatom, and any that split or came within 4.3 Å of its periodic image was dropped. r²SCAN+rVV10 at 450 eV on a 2×2 k-mesh shifted off Γ began to relax 16 of their low structures, and went on with 2, of which 1 had the full settings. A potential also chose some of the relaxations' steps, but every structure here ends on DFT's own forces (at most 0.06 eV/Å, or 0.08 in the other relaxed methods). The lone adatom was relaxed from a structure that another search had found.", "definitions": "On the learned potentials most of this metal's clusters break bonds of this surface, so flat and heaped ones aren't compared. The energies are of the lowest structure that was met by relaxing clusters onto the surface, and include any reaction, so the binding against free atoms is only a lower bound. A positive binding is a gain.", "known_errors": "This method missed our own marks against measurements. In r²SCAN+rVV10, dimers' binding on metals had a median error of 47% (0.09 eV; always guessing the measured median gives 34%), too strong in 6 of 14, with the right sign in 10 of 11 changes over 0.1 eV. Lone atoms' binding, nearly all on metals, had a median error of 26% (0.53 eV; always guessing the measured median gives 15%), too strong in 21 of 26, with the right sign in 48 of 62 changes over 0.1 eV. Whether the flat cluster of six is the lower gave the observed wetting in 50 of 59 pairs, and wrongly said 'wets' in 9 and 'does not wet' in 0, while guessing that metals alone are wetted gets 50. No nitride, silica or passivated face was among these. A search of twice the effort from another seed, on 5 random pairs of this sort, ended over 0.1 eV lower for 3 of 10 structures and as much higher for 1 (by at most 0.6 eV, or 4% of that one's binding against free atoms).", "doubts": ["Some of these results are doubtful; see the notes after them."], "energies_eV": {"binding per atom, against lone adatoms": {"r²SCAN+rVV10": 0.26, "RPBE": 0.13, "PBEsol": 0.25}, "energy per atom over the bulk metal": {"r²SCAN+rVV10": 0.97, "RPBE": 0.87, "PBEsol": 1.04}, "binding per atom, against free atoms": {"r²SCAN+rVV10": 5.7, "RPBE": 5.11, "PBEsol": 6.73}}, "agreement_on_the_sign": {"binding per atom, against lone adatoms": "all 3 methods agree"}, "structures_in_r²SCAN+rVV10": {"surface_cell_ang": [[10.95, 0.0], [-3.65, 10.32]], "lowest": {"shape": "planar", "distances_between_neighbours_ang": [2.67, 2.69, 3.27], "each_atom's_nearest_in_the_slab_ang": ["W 2.42, W 2.46", "W 2.43, W 2.48, W 2.77", "W 2.47, W 2.49, W 2.80"], "heights_over_the_clean_slab's_highest_atom_but_H_ang": [0.66, 0.65, 0.71], "slab_bonds_parted": {"O–W": 4}, "largest_move_of_a_slab_atom_but_H_ang": 3.13, "bader_charge_e": -1.25, "atoms'_Hirshfeld_moments_muB": [0.8, 0.9, 1.0], "moment_of_the_cell_muB": 2.8, "work_function_eV": 4.54, "binding_within_the_cluster_lifted_off_and_frozen_eV": 4.38, "binding_of_that_frozen_cluster_to_the_slab_eV": 12.72, "distance_to_its_periodic_image_ang": 8.3, "atoms_from_its_middle_ang": ["Ru -1.50 -0.96 -0.01", "Ru 0.33 1.76 -0.02", "Ru 1.17 -0.80 0.03"], "nearest_slab_atoms_ang": ["W -2.46 -2.25 -1.82", "W 1.28 3.08 -1.83", "W -0.54 0.35 -1.87", "W 2.21 0.52 -1.78", "W 0.32 -2.33 -1.74", "W -1.39 2.89 -1.88", "W -3.21 0.32 -1.89", "W 2.98 -2.09 -1.77", "O -2.75 -3.93 -0.62", "O 2.75 3.89 -0.63", "O 3.69 1.36 -0.64"]}}, "lone_adatom": {"binding_against_the_free_atom_eV": {"r²SCAN+rVV10": 5.44, "RPBE": 4.97, "PBEsol": 6.48}, "in_r²SCAN+rVV10": {"each_atom's_nearest_in_the_slab_ang": ["W 2.37, W 2.40"], "heights_over_the_clean_slab's_highest_atom_but_H_ang": [0.64], "slab_bonds_parted": {"O–W": 2}, "largest_move_of_a_slab_atom_but_H_ang": 2.6, "bader_charge_e": -0.48, "atoms'_Hirshfeld_moments_muB": [0.0], "moment_of_the_cell_muB": 0.0, "work_function_eV": 4.74}}, "free_atom's_unpaired_electrons": {"r²SCAN+rVV10": 4.0, "RPBE": 4.0, "PBEsol": 4.0, "r²SCAN+rVV10 in VASP": 4.0}, "bulk_metal_cohesive_energy_eV": {"r²SCAN+rVV10": 6.67, "RPBE": 5.98, "PBEsol": 7.77}, "clean_slab_in_r²SCAN+rVV10": {"work_function_eV": 5.13}, "other_runs": "Those of the lone adatom, the clean slab and the other references are in this pair's record of two atoms, and each smaller cluster's in its own.", "notes_on_the_results": {"doubts": ["Under the lone adatom, a slab atom over 4.5 Å away moved by 2.6 Å, so its energy may include a change of the surface itself.", "Under the lowest cluster of 2, a slab atom over 4.5 Å away moved by 2.6 Å, so its energy may include a change of the surface itself.", "On the learned potentials, bonds of the slab parted under 97% of the clusters of four that were let down on it. Such structures are many, so a lower one may well have been missed, for the lone adatom too."]}, "run_times": ["relaxations with a learned potential, and not DFT, 2 runs (75 atoms): 7 to 15 s each on one shared H100.", "search for a cluster's structures on the learned potential PET-MAD-S v1.6.0 (75 atoms): 1,163 s on 8 vCPUs (AMD EPYC).", "search for a cluster's structures on the learned potential PET-OMat-S v1.0.0 (75 atoms): 1,127 s on 8 vCPUs (AMD EPYC).", "r²SCAN+rVV10 points of a first look at a cluster, in our DFT code, 3 runs (75 atoms): 313 to 796 s each on 8 vCPUs (AMD EPYC, Intel Xeon).", "r²SCAN+rVV10 points of a first look at a cluster (first steps chosen on PET-MAD-S v1.6.0, corrected to them), in our DFT code, 2 runs (75 atoms): 407 to 859 s each on 8 vCPUs (Intel Xeon).", "r²SCAN+rVV10 points of a first look at a cluster (first steps chosen on PET-OMat-S v1.0.0, corrected to them), in our DFT code, 4 runs (75 atoms): 434 to 774 s each on 8 vCPUs (Intel Xeon).", "r²SCAN+rVV10 points that relax a cluster (first steps chosen on PET-MAD-S v1.6.0, corrected to them), in our DFT code (75 atoms): 252 s on 8 vCPUs (AMD EPYC).", "r²SCAN+rVV10 points that relax a cluster, with the search for lower states (first steps chosen on PET-MAD-S v1.6.0, corrected to them), in our DFT code (75 atoms): 1,935 s on 16 vCPUs (Intel Xeon).", "search for a cluster's structures at the lone adatom's depth, on the learned potential PET-MAD-S v1.6.0, 2 runs (75 atoms): 76 to 106 s each on 16 vCPUs (AMD EPYC).", "search for a cluster's structures at the lone adatom's depth, on the learned potential PET-OMat-S v1.0.0, 2 runs (75 atoms): 88 to 112 s each on 16 vCPUs (AMD EPYC).", "r²SCAN+rVV10 points of a first look at a cluster (first steps chosen on PET-MAD-S v1.6.0, corrected to them), in our DFT code, 4 runs (75 atoms): 22 to 42 s each on one H100.", "r²SCAN+rVV10 points of a first look at a cluster (first steps chosen on PET-OMat-S v1.0.0, corrected to them), in our DFT code, 3 runs (75 atoms): 22 to 39 s each on one H100.", "r²SCAN+rVV10 points that relax a cluster (first steps chosen on PET-OMat-S v1.0.0, corrected to them), in our DFT code (75 atoms): 30 s on one H100.", "RPBE points that relax a cluster, with the search for lower states (first steps chosen on PET-MAD-S v1.6.0, corrected to them), in our DFT code (75 atoms): 992 s on 16 vCPUs (AMD EPYC).", "PBEsol points that relax a cluster, with the search for lower states (first steps chosen on PET-MAD-S v1.6.0, corrected to them), in our DFT code (75 atoms): 851 s on 16 vCPUs (AMD EPYC).", "r²SCAN+rVV10 single points of a cluster lifted off its slab, with the search for lower states, in our DFT code (3 atoms): 376 s on 8 vCPUs (AMD EPYC)."]}